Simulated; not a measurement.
{"series": "Core-level shifts of Nb in bulk 2H-MoS₂", "what_changes": "its site, its partner and the charge", "about": "These values are gathered from the members' own records, and the series may have further members that aren't given here. A pair of members is compared in the methods that have both. The methods disagree on it if two put it in opposite orders, each by more than any stated margin, and it's otherwise too close to tell if one is within that margin. Signs are counted likewise. A percentage is null where the mean size is within the margin. Agreement between methods doesn't show that they're right.", "quantities": [{"quantity": "its Nb 3d shift, against the line of Nb_Mo(-1) in the same crystal, in eV", "methods_and_checks": ["Each is a ΔSCF shift in VASP, with a whole core hole, on r²SCAN's structure in a cell of 120 sites, and is positive for a higher binding energy. A small v is a vacancy. This method missed its lab check: r²SCAN's shifts of hosts' atoms were a mean 56% off those measured for the same bonds at surfaces, at interfaces and in films, mostly too large at charged defects and too small at neutral ones, and its shifts of guests were 89% off. That of Si–H in silicon had the wrong sign, and no metal's line was checked."], "members": [{"member": "Cl_S–Nb_Mo(0)", "note": "The Nb has 5 S at 2.43 to 2.44 Å and 1 Cl at 2.50 Å.", "r²SCAN": 0.65, "HSE06": 0.67, "PBEsol": 0.63}, {"member": "F_S–Nb_Mo(0)", "note": "The Nb has 1 F at 2.22 Å and 5 S at 2.42 to 2.43 Å.", "r²SCAN": 0.78, "HSE06": 0.82, "PBEsol": 0.75}, {"member": "N_S–Nb_Mo(0)", "note": "The Nb has 1 N at 2.02 Å and 5 S at 2.46 to 2.49 Å.", "r²SCAN": 0.43, "HSE06": 0.52, "PBEsol": 0.4}, {"member": "Nb_Mo–H_i(0)", "note": "The Nb has 6 S at 2.42 to 2.46 Å.", "r²SCAN": 0.5, "HSE06": 0.5, "PBEsol": 0.49}, {"member": "Nb_Mo–O_S(-1)", "note": "The Nb has 1 O at 2.08 Å and 5 S at 2.44 to 2.45 Å.", "r²SCAN": 0.24, "HSE06": 0.26, "PBEsol": 0.22}, {"member": "Nb_Mo–P_S(0)", "note": "The Nb has 5 S at 2.44 to 2.45 Å and 1 P at 2.46 Å.", "r²SCAN": 0.03, "PBEsol": 0.03}, {"member": "Nb_Mo–v_S(-1)", "note": "The Nb has 5 S at 2.41 to 2.43 Å and 2 Mo at 3.09 Å.", "r²SCAN": 0.04, "HSE06": 0.06, "PBEsol": 0.03}], "agreement": {"margin": 0.1, "all methods": {"on_each_member's_sign": {"agree": 5, "disagree": 0, "too_close_to_tell": 2}, "on_each_pair's_order": {"agree": 19, "disagree": 0, "too_close_to_tell": 2}}, "PBEsol against r²SCAN": {"on_each_member's_sign": {"agree": 5, "disagree": 0, "too_close_to_tell": 2}, "on_each_pair's_order": {"agree": 19, "disagree": 0, "too_close_to_tell": 2}, "mean_difference": -0.0171, "mean_absolute_difference_as_percent_of_the_mean_size": 4.5, "mean_absolute_difference_in_changes_between_members_as_percent_of_their_mean_size": 3.8}, "HSE06 against r²SCAN": {"on_each_member's_sign": {"agree": 5, "disagree": 0, "too_close_to_tell": 1}, "on_each_pair's_order": {"agree": 14, "disagree": 0, "too_close_to_tell": 1}, "mean_difference": 0.0317, "mean_absolute_difference_as_percent_of_the_mean_size": 7.2, "mean_absolute_difference_in_changes_between_members_as_percent_of_their_mean_size": 10.2}}}]}